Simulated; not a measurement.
{"formula": "ScHf5Co6", "space_group": "Immm", "property": "plasma frequency and Fermi velocity", "method": {"name": "r²SCAN", "program": "The DFT code and BoltzTraP2 26.3.1", "known_error": "In our tests on 28 metals, its plasma frequencies missed the measured ones by 13% in the median and were mostly too high, most of all in the magnets Fe and FeSn, at 1.7 and 2.6 times the measured."}, "notes": ["BoltzTraP2 interpolated the bands from 9786 irreducible k-points. The sums over the Fermi surface are at 300 K, without spin–orbit coupling. The plasma frequency is Drude's, unscreened. All electrons are taken to have one mean free path λ, which isn't calculated. Correlations that make electrons heavier are left out.", "These are the figures of the magnetic order that is given, and can change much with that order.", "The remaining notes are on the crystal's structure and ground state.", "r²SCAN can give a metal moments that are too large, or that the real one lacks, and can choose the wrong order."], "values": {"plasma_frequency_eV": 3.93, "rms_fermi_velocity_1e5_m_per_s": 5.07, "resistivity_times_mean_free_path_1e-16_ohm_m2": 17.0, "lowest_plasma_frequency_eV": 3.71, "highest_plasma_frequency_eV": 4.17, "resistivity_times_mean_free_path_along_best_axis_1e-16_ohm_m2": 15.4, "resistivity_times_mean_free_path_along_worst_axis_1e-16_ohm_m2": 19.0, "spin_polarisation_of_current_percent": 69}, "structure": {"cell": {"a": 4.475, "b": 6.327, "c": 13.427}, "sites": [["Sc", "2a", 0, 0, 0], ["Hf", "2d", 0.5, 0, 0.5], ["Hf", "4i", 0, 0, 0.333], ["Hf", "4j", 0.5, 0, 0.1647], ["Co", "4h", 0, 0.2443, 0.5], ["Co", "8l", 0, 0.253, 0.1688]], "relaxed_in": "r²SCAN", "starting_structure": "a guess, made by putting other elements into another crystal's structure, and relaxing or resizing it with learned potentials"}, "ground_state": {"method": "r²SCAN", "program": "dft", "energy_above_hull_meV_per_atom": 0, "magnetic_order": "ferromagnetic"}, "notes_on_the_results": {"notes": ["The plasma frequency is 4.17 eV along b, 3.91 along a and 3.71 along c, with a root mean square of 3.93.", "The resistivity times λ is 15.4 × 10⁻¹⁶ Ω m² along b, 16.9 along a and 19.0 along c, with a harmonic mean of 17.0.", "The mean plasma frequency is 3.62 eV for the majority spin and 1.54 eV for the minority spin, which add in squares. In these sums the two spins have 0.30 and 0.07 states per eV and atom, with root-mean-square velocities of 5.15 and 4.66 × 10⁵ m/s. With one relaxation time, the current's spin polarisation is 69%, in favour of the majority spin."]}, "run_times": {"this_property": ["r²SCAN single point with band energies, 41 runs (12 atoms, 480 k-points, spin-polarised): from 38 s (bands at 77 k-points) to 3.4 min (bands at 444 k-points) on 16 vCPUs, summing to 53 min.", "BoltzTraP2, band interpolation and Boltzmann transport, 4 runs (12 atoms): from 9 s (16 bands, 77 irreducible k-points) to 22 s (16 bands, 1,178 irreducible k-points) on 4 vCPUs (AMD EPYC), summing to 55 s.", "BoltzTraP2, band interpolation and Boltzmann transport, 2 runs (12 atoms, 16 bands): 42 s (3,306 irreducible k-points) and 5.9 min (9,786 irreducible k-points) on 32 vCPUs.", "Together these used 18 vCPU-hours."]}}